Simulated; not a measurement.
{"reaction": "B(CH3)3 + SiH2 → CH3B(CH3)SiH2CH3", "what": "Insertion in the gas: SiH2 inserts into the B–CH3 bond.", "about": "One reaction of two uncharged molecules in the gas. The first is a precursor for atomic layer or chemical vapour deposition, a fragment of one or the product of its earlier exchanges, and the other a co-reactant, etchant, by-product or radical that it may meet. Such reactions run where doses overlap, and are only analogues of those on a surface. The reaction was listed by rule, so the same pair may react faster in another way, and its molecules may never have been made. Each is taken as a monomer, though some, such as BH3 and many of Al's, dimerise. Formulas show which atoms are joined, and no multiple bonds.", "method": {"program": "PySCF 2.15.1, in Gaussian basis sets with density fitting. Elements beyond Kr have scalar-relativistic core potentials, and lighter ones no relativity.", "search": "The learned potential OrbMol-v2 searched each molecule's shapes, conformers and spins. It sought the path from random guesses with the bonds half made, and by drawing the free molecules together, and followed each saddle down on both sides. Isomers of one complex are taken to interconvert freely.", "structures": "The lowest few forms of each molecule and the lowest path's saddles were relaxed in ωB97X-D3(BJ), in def2-TZVP with def2-SVP on C and H. So were that path's intermediates, and the reactants' complex and the deepest one where the potential binds them by over 34 kJ/mol, in one whole spin. That functional also gave the harmonic vibrations (by finite differences), the dipoles, the Mayer bond orders and the Hirshfeld charges, whose free atoms are spherical, spin-restricted Hartree–Fock ones.", "energies": "Single points on those structures in def2-TZVPD, with no counterpoise correction. ωB97M-V is the main method, and each molecule has the spin that is lowest in it. Open shells are unrestricted, and so is a singlet saddle, pair's complex or molecule with a partly filled d shell, where ωB97X-D3(BJ) finds that lower. Those states were tested for stability only in that functional, from which the others start. The d⁰ molecules of Cr, Ru and Os were tested too, unless a doubt says otherwise, but are taken as open shells only where all four functionals prefer that by 8 kJ/mol or more, since exact exchange favours it. Other singlet molecules are restricted and untested. r²SCAN has no exact exchange, and usually puts barriers too low. Spin–orbit coupling is left out, but for the levels of free O, OH and halogen atoms, which are from separate first-order PBE0 runs in our DFT code.", "CCSD(T)": "On restricted Hartree–Fock orbitals with a frozen core, in def2-TZVPP, plus MP2's change on going to def2-QZVPP. It isn't extrapolated to a complete basis. Transition metals' outer s and p shells, and the d shells of Ga to Br and In to I, are correlated in these valence bases with no counterpoise correction, which overbinds their saddles and complexes (by up to 26 kJ/mol, or 39%, in a few tests in MP2).", "thermal_terms": "Ideal gases at 1 bar, of rigid rotors with unscaled harmonic vibrations, each in one conformer. The entropy of modes under about 100 cm⁻¹ is damped by Grimme's formula. All the methods share these terms.", "rates": "Transition-state theory from the free reactants over each saddle, with Eckart's tunnelling. That is in series with their meeting, as hard spheres 5 Å across, and with the products' parting, by detailed balance with such a meeting (or for a single product, with its falling apart at kT/h). They're forward rates, in the limit of high pressure, with any complex in a steady state. An error of 10 kJ/mol changes one eightfold at 300 °C. The shared entropies' error can be tenfold too, and isn't in the spread."}, "known_errors": ["Against measurements on small molecules, ωB97M-V missed three of our five marks. Its reaction enthalpies are off by 7 kJ/mol on average (8%) in 27 cases with no transition metal, which passed, and by 20 (24%) in 14 with one, which missed. Its 16 rates of abstraction are off threefold on average, which passed. Its 12 other rates are off twentyfold, and their changes between like cases by 106%, which missed. The worst are its only two of transition metals: Ti(NMe2)4 with NH3 is ten million times too slow, for no known reason, and Fe(CO)4 with H2, which changes spin, 20,000 times too fast. Its 20 activation energies are off by 7 kJ/mol (42%), which missed. In that order CCSD(T), which lacks that Ti case, is off by 6%, 16%, elevenfold, eightfold and 21%. Four more cases have no calculated rate. Nearly all the rates are of silanes and germanes, and none is of Mo, W, Ru, Rh or Ir, nor of an exchange between centres, a silylation, an addition to an oxo or a transfer of O.", "In 47 random cases with a rate, most of them small, a separate search from other random starts gave one over ten times higher in 1 (2%), by 300,000 times, and over ten times lower in 2.", "DFT refines only the potential's lowest saddle for a stage, unless that fails. "], "molecules": {"B(CH3)3": {"spin": "singlet", "reacting_bonds": ["B–C 1.58 Å, order 1.19"], "charges_e": ["B +0.20"], "dipole_D": 0.02, "symmetry_number": 6}, "SiH2": {"spin": "singlet", "dipole_D": 0.27, "symmetry_number": 2}, "CH3B(CH3)SiH2CH3": {"spin": "singlet", "reacting_bonds": ["B–Si 2.03 Å, order 0.97", "Si–C 1.88 Å, order 1.11"], "charges_e": ["B +0.11", "Si +0.23"], "dipole_D": 1.14, "symmetry_number": 1}}, "the_parted_bond_in_the_product": "B–C 3.28 Å, order 0.00", "reaction_enthalpy_at_298_K_kJ_mol": {"ωB97M-V": -187.1, "PW6B95-D3(BJ)": -198.1, "PBE0-D3(BJ)": -211.4, "r²SCAN-D4": -216.0, "CCSD(T)": -191.9, "range": "28.9 kJ/mol, 14% of their mean size", "signs": "agree"}, "of_which_zero_point_kJ_mol": 15.1, "reaction_entropy_at_298_K_J_mol_K": -140.1, "ωB97M-V_reaction_free_energy_at_1_bar_kJ_mol": {"100 °C": -134.9, "200 °C": -121.2, "300 °C": -107.6, "400 °C": -94.3}, "paths": [{"whole_spin": "singlet", "tries": 64, "path": "The lowest found. A lower one may exist.", "stages": [{"no_barrier": "On the potential the free reactants can fall together into the product with no barrier. ωB97X-D3(BJ) single points at 21 places on that approach, from +2 to -224 kJ/mol over those molecules in their lowest spins, show none over 4 kJ/mol, though one between two of them wouldn't show, and that functional and basis tend to bind more than ωB97M-V does."}]}], "rates": {"no_saddle": "The methods enter only by the reaction's free energy, so their agreement says nothing of the rate's error.", "°C": [100, 200, 300, 400], "log10_rate_constant_cm3_per_molecule_and_s": {"hard spheres": [-9.3, -9.3, -9.2, -9.2]}, "ωB97M-V_log10_chance_per_collision": [0.0, 0.0, 0.0, 0.0], "ωB97M-V_limited_at_300_°C_by": "the reactants' meeting, so this is only a ceiling, and the need to line up can make the real rate far lower"}, "doubts": ["A single product has to lose its energy in collisions, so at a reactor's low pressure the rate can be far lower, or the product may fall apart in another way."], "run_times": ["search over shapes, conformers and spins, with the learned potential OrbMol-v2, 3 runs (3 to 16 atoms): 13 to 28 s each on 4 vCPUs (AMD EPYC, Intel Xeon).", "ωB97X-D3(BJ) relaxations and vibrations, and single points in four functionals, in PySCF, 2 runs (3 to 13 atoms): 13 to 238 s each on 4 vCPUs (AMD EPYC).", "ωB97X-D3(BJ) relaxations and vibrations, and single points in four functionals, in PySCF (16 atoms): 342 s on 8 vCPUs (AMD EPYC).", "search for a reaction's path, with the learned potential OrbMol-v2 (16 atoms): 290 s on 16 vCPUs (Intel Xeon).", "ωB97X-D3(BJ) single points along a path, in PySCF (16 atoms): 84 s on 8 vCPUs (AMD EPYC).", "CCSD(T) in a triple-zeta basis, and MP2 in that and a quadruple-zeta one, in PySCF (13 atoms): 343 s on 8 vCPUs (AMD EPYC).", "CCSD(T) in a triple-zeta basis, and MP2 in that and a quadruple-zeta one, in PySCF (3 atoms): 7 s on 4 vCPUs (AMD EPYC).", "CCSD(T) in a triple-zeta basis, and MP2 in that and a quadruple-zeta one, in PySCF (16 atoms): 688 s on 16 vCPUs (AMD EPYC)."]}